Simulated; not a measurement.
{"series": "Adsorption of H2O on β-Ga₂O₃(010)", "what_changes": "how the surface is ended", "about": "These values are gathered from the members' own records, and the series may have further members that aren't given here. A pair of members is compared in the methods that have both. The methods disagree on it if two put it in opposite orders, each by more than any stated margin, and it's otherwise too close to tell if one is within that margin. Signs are counted likewise. A percentage is null where the mean size is within the margin. Agreement between methods doesn't show that they're right.", "quantities": [{"quantity": "adsorption energy, in eV", "methods_and_checks": ["Plane-wave PAW DFT, with one adsorbate in a periodic slab's cell. A learned potential proposed the poses, r²SCAN+rVV10 relaxed the best, and the other functionals took its lowest structure, which they relaxed again on metals and left as it was elsewhere, so another form may be lower in them. Each value is for the lowest structure found in which the adsorbate stays whole, counted from the clean slab and the free adsorbate, and is negative for binding. A member that reacted in every start, or in effect in its lowest structure, is missing. Reactions weren't searched for and no barrier was calculated, so a member with no remark on a lower product may be only metastable too. Members can also differ in their cell, as each one's coverage shows, and unlike surfaces in their slab's thickness and in how fully they're ended."], "members": [{"member": "bare β-Ga₂O₃(010)", "note": "0.7 per nm²; O bonded to the surface's Ga at 1.94 Å, hydrogen-bonded; counted from a metastable form of the clean slab", "r²SCAN+rVV10": -1.75, "rev-vdW-DF2": -1.53, "RPBE-D3": -1.33, "HSE06-D3": -1.65, "ωB97M-V": -1.65}, {"member": "fluorinated β-Ga₂O₃(010), with 2.9 terminal F and 8.7 bridging F per nm²", "note": "0.7 per nm²; O bonded to the surface's Ga at 1.95 Å, hydrogen-bonded; counted from a metastable form of the clean slab; its class is unchecked against measurements", "r²SCAN+rVV10": -1.72, "rev-vdW-DF2": -1.48, "RPBE-D3": -1.25, "HSE06-D3": -1.58, "ωB97M-V": -1.61}, {"member": "hydroxylated β-Ga₂O₃(010), with 5.8 terminal OH and 5.8 bridging OH per nm²", "note": "0.7 per nm²; O bonded to the surface's Ga at 2.07 Å, hydrogen-bonded; counted from a metastable form of the clean slab; its class is unchecked against measurements", "r²SCAN+rVV10": -0.98, "rev-vdW-DF2": -0.77, "RPBE-D3": -0.68, "HSE06-D3": -0.81, "ωB97M-V": -0.88}], "agreement": {"margin": 0.05, "all methods": {"on_each_member's_sign": {"agree": 3, "disagree": 0}, "on_each_pair's_order": {"agree": 2, "disagree": 0, "too_close_to_tell": 1}}, "rev-vdW-DF2 against r²SCAN+rVV10": {"on_each_member's_sign": {"agree": 3, "disagree": 0}, "on_each_pair's_order": {"agree": 2, "disagree": 0, "too_close_to_tell": 1}, "mean_difference": 0.223, "mean_absolute_difference_as_percent_of_the_mean_size": 15.1, "mean_absolute_difference_in_changes_between_members_as_percent_of_their_mean_size": 3.9}, "RPBE-D3 against r²SCAN+rVV10": {"on_each_member's_sign": {"agree": 3, "disagree": 0}, "on_each_pair's_order": {"agree": 2, "disagree": 0, "too_close_to_tell": 1}, "mean_difference": 0.397, "mean_absolute_difference_as_percent_of_the_mean_size": 26.7, "mean_absolute_difference_in_changes_between_members_as_percent_of_their_mean_size": 22.1}, "HSE06-D3 against r²SCAN+rVV10": {"on_each_member's_sign": {"agree": 3, "disagree": 0}, "on_each_pair's_order": {"agree": 2, "disagree": 0, "too_close_to_tell": 1}, "mean_difference": 0.137, "mean_absolute_difference_as_percent_of_the_mean_size": 9.2, "mean_absolute_difference_in_changes_between_members_as_percent_of_their_mean_size": 9.1}, "ωB97M-V against r²SCAN+rVV10": {"on_each_member's_sign": {"agree": 3, "disagree": 0}, "on_each_pair's_order": {"agree": 2, "disagree": 0, "too_close_to_tell": 1}, "mean_difference": 0.103, "mean_absolute_difference_as_percent_of_the_mean_size": 7.0, "mean_absolute_difference_in_changes_between_members_as_percent_of_their_mean_size": 1.3}}}]}